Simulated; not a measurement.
{"formula": "Sc4MnZn", "space_group": "P-1", "property": "plasma frequency and Fermi velocity", "method": {"name": "r²SCAN", "program": "The DFT code and BoltzTraP2 26.3.1", "known_error": "In our tests on 28 metals, its plasma frequencies missed the measured ones by 13% in the median and were mostly too high, most of all in the magnets Fe and FeSn, at 1.7 and 2.6 times the measured."}, "notes": ["BoltzTraP2 interpolated the bands from 5116 irreducible k-points. The sums over the Fermi surface are at 300 K, without spin–orbit coupling. The plasma frequency is Drude's, unscreened. All electrons are taken to have one mean free path λ, which isn't calculated. Correlations that make electrons heavier are left out.", "These are the figures of the magnetic order that is given, and can change much with that order.", "The remaining notes are on the crystal's structure and ground state.", "r²SCAN can give a metal moments that are too large, or that the real one lacks, and can choose the wrong order."], "structure": {"cell": {"a": 6.091, "b": 6.104, "c": 7.395, "alpha": 104.81, "beta": 96.78, "gamma": 105.14}, "sites": [["Sc", "2i", 0.0334, 0.3571, 0.3018], ["Sc", "2i", 0.1247, 0.8698, 0.317], ["Sc", "2i", 0.3013, 0.114, 0.0005], ["Sc", "2i", 0.422, 0.3718, 0.6695], ["Mn", "2i", 0.2319, 0.554, 0.9972], ["Zn", "2i", 0.4101, 0.8496, 0.6485]], "relaxed_in": "r²SCAN", "starting_structure": "a guess, made by putting other elements into a known structure and scaling its cell"}, "values": {"plasma_frequency_eV": 1.39, "rms_fermi_velocity_1e5_m_per_s": 1.29, "resistivity_times_mean_free_path_1e-16_ohm_m2": 35.9, "lowest_plasma_frequency_eV": 1.13, "highest_plasma_frequency_eV": 1.64, "resistivity_times_mean_free_path_along_best_axis_1e-16_ohm_m2": 27.1, "resistivity_times_mean_free_path_along_worst_axis_1e-16_ohm_m2": 50.2}, "ground_state": {"method": "r²SCAN", "program": "dft", "energy_above_hull_meV_per_atom": 67, "magnetic_order": "antiferromagnetic"}, "notes_on_the_results": {"notes": ["The plasma frequency is 1.64 eV at 18° from a, 1.34 at 17° from [111] and 1.13 at 12° from [01−1], with a root mean square of 1.39. On their own k-mesh, these sums have 0.92 states per eV and atom at the Fermi level.", "The resistivity times λ is 27.1 × 10⁻¹⁶ Ω m² at 20° from a, 37.4 at 17° from [111] and 50.2 at 14° from [01−1], with a harmonic mean of 35.9.", "The remaining notes are on the crystal's structure and ground state.", "The crystal's relaxation began in space group C2/c with 12 atoms in the primitive cell, and didn't keep that symmetry."]}, "run_times": {"this_property": ["r²SCAN single point with band energies, 24 runs (24 atoms, 192 k-points, spin-polarised): from 3.7 min (bands at 320 k-points) to 14 min (bands at 426 k-points) on 16 vCPUs (Intel Xeon), summing to 3.3 h.", "BoltzTraP2, band interpolation and Boltzmann transport, 4 runs (24 atoms, 30 bands): from 6 s (86 irreducible k-points) to 22 s (1,732 irreducible k-points) on 4 vCPUs (AMD EPYC), summing to 44 s.", "BoltzTraP2, band interpolation and Boltzmann transport (24 atoms, 30 bands, 5,116 irreducible k-points): 77 s on 32 vCPUs (AMD EPYC).", "Together these used 53 vCPU-hours."]}}